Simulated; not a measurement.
{"material": "Pm-3m ScAl₃(111) on Fd-3m MgRh₂O₄(111)", "family": "metals on semiconductors and insulators", "design": {"substrate": "MgRh2O4", "film": "ScAl3", "fit": 1}, "method": "One abrupt interface between two stoichiometric slabs in vacuum, at 0 K, with the film strained to the substrate. Indices are on the axes of each space group's standard setting. Each crystal was relaxed beforehand in r²SCAN+rVV10 in VASP. The learned potential PET-MAD ranked its faces and endings, and with D3 chose the arrangement, and but for magnetic metals and some other magnets set the film's thinning and inner displacements and each slab's far face, which DFT holds as they are. r²SCAN+rVV10 in our DFT code (PAW, 480 eV, dipole correction) relaxed up to 6 Å on each side of the interface, and the same atoms of each slab alone, for up to three pairs of endings. The values are those of the pair with the highest work of separation less the cost of its two cuts, which is the potential's less what the bare slabs gain in DFT. Band edges are those of the unstrained bulk crystals in HSE06, plus any spin–orbit shift from r²SCAN in VASP, lined up by the atoms' potentials in each slab's middle, and followed to the interface along any field there.", "check_against_measurements": {"summary": "The barriers were compared with published measurements on 249 pairs, whatever face was measured and with a pair's two barriers related by its measured gap, and were 0.45 eV off for electrons and 0.53 for holes (root mean square), with the largest misses on wide gaps. Their differences between two substrates under one metal beat predicting none, though for electrons only narrowly without the gaps of over 5 eV, but those between two metals on one substrate didn't: they were 0.44 eV off against 0.38, though 70% of those measured at 0.2 eV or more had the right sign. The works were compared with those of 62 pairs, mostly from liquid drops on ceramics or glass and then raised by 28% (the median by which the solid metals' calculated surface energies exceed their liquids' measured surface tensions), and were 0.76 J/m² too high on average, most of all on nitrides, SiC and diamond, and their differences were worse than predicting none (1.04 against 0.54 J/m²). The dipole is unchecked. Where two metals' barriers were calculated to differ by 0.65 eV or more, the measured difference was typically a third of that, so a ranking of metals is the calculation's, and may not hold in real contacts. The 25 electron barriers that were calculated at 0.6 eV or less, with 1.5 eV or more for holes, were 0.5 eV too low on average. About a fifth of the library was added after this comparison: most of its magnets, ordered alloys and semimetals, every crystal of over 24 atoms, and those with Pr, Nd or a noble gas. Eleven electron barriers with those metals, seven of them Cr's, were then 0.77 eV off, or 0.43 without Cr on BN, which was 2.2 eV too low. Three more were stopped unfinished.", "properties": {"electron barrier": {"bar": "missed, with an error in a change of substrate of 0.63 eV, against a bar of 0.40 and 1.31 for predicting no change", "least_change_taken_as_resolved": "0.65 eV"}, "hole barrier": {"bar": "missed, with an error in a change of substrate of 0.80 eV, against a bar of 0.40 and 1.71 for predicting no change", "least_change_taken_as_resolved": "0.8 eV"}}, "failed": {"a barrier's change between two metals on one substrate": "an error of 0.44 eV, against a bar of 0.40 and 0.38 for predicting no change", "work of separation": "an error in a change of 1.04 J/m², against a bar of 0.45 and 0.54 for predicting no change"}}, "known_limit": "Against measurements of liquid metals on crystals with a gap, this method's works of separation did worse than predicting no change. They are those of ideal, clean faces, and can be many times the measured ones, above all on diamond, SiC and nitrides. Our DFT code often warns that a k-mesh, which is shifted off Γ, lacks the crystal's symmetry. For 107 bulk crystals with that warning, the HSE06 gaps were within 0.1 eV of VASP's. Its effect on the slabs is untested.", "warnings": ["Nothing tests how far the two crystals would react in time, or whether this interface could be grown. Other faces, endings or oxygen contents can give very different values."], "caution": "Some of these results are doubtful; see the notes after them.", "substrate": {"formula": "MgRh2O4", "space_group": "Fd-3m", "lattice_lengths_A": [8.526, 8.526, 8.526], "face": "(111)", "cells_in_the_ending": 2, "outer_planes_before_relaxing": "Rh, Mg₂ at 0.6 Å, O₈ at 1.3 Å, Rh₆ at 2.5 Å", "on_the_relaxed_bare_face": "each element's outermost atom lies at a depth of 0.0 Å for Rh, 1.1 Å for Mg and 1.3 Å for O", "hse06_gap_eV": 3.12, "r2scan_rvv10_gap_without_spin_orbit_coupling_eV": 1.57, "spin_orbit_coupling_included": true, "bare_ionisation_energy_eV": 4.89, "bare_electron_affinity_eV": 1.77}, "film": {"formula": "ScAl3", "space_group": "Pm-3m", "lattice_lengths_A": [4.079, 4.079, 4.079], "face": "(111)", "cells_in_the_ending": 1, "outer_planes_before_relaxing": "ScAl₃, ScAl₃ at 2.4 Å", "on_the_relaxed_bare_face": "each element's outermost atom lies at a depth of 0.0 Å for Al and 0.1 Å for Sc", "note": "The lattice lengths are the unstrained crystal's, and the bare levels the strained film's.", "bare_work_function_eV": 4.3}, "fit": "2 cells of ScAl₃(111) on 2 of MgRh₂O₄(111), with [10-1] along [1-10], in 63.0 Å² and 180 atoms; the film is strained by +4.5% and +4.5% in the plane and −1.7% along its normal", "values": {"electron_barrier_eV": 0.26, "hole_barrier_eV": 2.86, "work_of_separation_J_per_m2": 3.29, "shortest_distance_across_A": 1.84, "interface_dipole_eV": 2.27}, "standard_errors": {"electron_barrier_eV": 0.16, "hole_barrier_eV": 0.16, "interface_dipole_eV": 0.16}, "definitions": {"electron_barrier_eV": "The substrate's conduction edge less the Fermi level.", "hole_barrier_eV": "The Fermi level less the substrate's valence edge.", "work_of_separation_J_per_m2": "The energy to part the interface into two relaxed slabs, with the film still strained.", "shortest_distance_across_A": "The shortest distance between an atom of the substrate and one of the film.", "interface_dipole_eV": "How far joining raises the film's levels against the substrate's, from where a common vacuum level puts them.", "standard_errors": "Rough allowances for tied endings, a field in a slab, charge in r²SCAN's bands or a semimetal's gap on the k-mesh. They aren't statistical, and leave out the method's own error."}, "search": ["the learned potential PET-MAD, with D3's dispersion, relaxed 32 placings, and has a work of separation of 3.54 J/m² for this one", "MgRh₂O₄(111) is made neutral by a partly filled outer plane, and ends, before relaxing and in 2 cells of its face, in Rh, Mg₂ at 0.6 Å, O₈ at 1.3 Å, Rh₆ at 2.5 Å", "ScAl₃ ends, before relaxing and in one cell of its face, in ScAl₃, ScAl₃ at 2.4 Å"], "other_endings": [], "bonding": "shortest distance across 1.84 Å (Al–O, the film's atom first); contacts within 1.17 times their covalent radii and 0.7 Å of both atoms' shortest: Al–O 7.9 per nm² at 1.84–1.97 Å, Sc–O 3.2 per nm² at 2.04–2.06 Å, Al–Rh 4.8 per nm² at 2.27–2.41 Å, Sc–Rh 1.6 per nm² at 2.86 Å", "structure": {"cell_A": [[-3.015, 5.221, 0.0], [-9.044, -5.221, 0.0], [0.0, 0.0, 48.0]], "symbols": "Rh Mg Mg O O O O O O O O Rh Rh Rh Rh Rh Rh O O O O O O O O Mg Mg Rh Rh Mg Mg O O O O O O O O Rh Rh Rh Rh Rh Rh O O O O O O O O Mg Mg Rh Rh Mg Mg O O O O O O O O Rh Rh Rh Rh Rh Rh O O O O O O O O Mg Mg Rh Rh Mg Mg O O O O O O O O Rh Rh Rh Rh Rh Rh O O O O O O O O Mg Mg Rh Rh Mg Mg O O O O O O O O Rh Rh Rh Rh Rh Rh O O O O O O O O Mg Mg Rh Sc Al Al Al Sc Al Al Al Sc Al Al Al Sc Al Al Al Sc Al Al Al Sc Al Al Al Sc Al Al Al Sc Al Al Al Sc Al Al Al Sc Al Al Al", "substrate_atoms": 140, "positions_from_the_learned_potential_A": [[-9.07, 1.72, 6.59], [-3.06, 5.19, 7.65], [-6.01, 0.01, 7.63], [-1.6, 0.93, 8.05], [-10.42, 0.94, 7.87], [-3.01, 3.37, 8.05], [-7.68, 0.94, 7.84], [-4.45, 0.91, 8.06], [-6.04, -1.9, 7.84], [-6.03, 3.48, 8.07], [-9.05, -1.74, 8.06], [-7.54, -2.61, 9.07], [-7.54, 2.61, 9.07], [-9.05, -0.01, 9.07], [-4.51, 2.61, 9.09], [-1.52, 2.6, 9.08], [-3.01, 0.01, 9.08], [-9.05, 1.74, 10.2], [-3.01, 1.74, 10.22], [-10.41, -0.91, 10.27], [-4.63, 4.29, 10.29], [-9.01, -3.34, 10.27], [-4.43, -0.97, 10.27], [-7.66, -0.94, 10.24], [-6.07, 1.87, 10.27], [-3.02, 5.22, 10.94], [-6.02, 0.0, 10.95], [-6.03, 3.48, 11.54], [-9.04, -1.74, 11.55], [-9.04, 1.74, 12.17], [-3.01, 1.74, 12.17], [-7.65, -2.54, 12.83], [-4.41, -2.54, 12.83], [-9.04, -0.13, 12.83], [-4.64, 2.68, 12.83], [-10.44, -2.54, 12.83], [-3.01, -0.13, 12.83], [-12.06, 0.0, 12.92], [-6.03, -0.0, 12.92], [-4.52, -0.87, 14.01], [-4.52, 4.35, 14.01], [-6.03, 1.74, 14.01], [-10.55, -0.87, 14.01], [-7.54, -0.87, 14.01], [-9.04, -3.48, 14.01], [-6.03, 3.48, 15.1], [-9.04, -1.74, 15.1], [-7.42, 0.8, 15.2], [-10.67, 0.8, 15.2], [-6.03, -1.61, 15.2], [-1.39, 0.8, 15.2], [-4.64, 0.8, 15.2], [-3.01, 3.61, 15.2], [-9.04, 1.74, 15.86], [-3.01, 1.74, 15.86], [-12.06, 0.0, 16.48], [-6.03, 0.0, 16.48], [-6.03, 3.48, 17.09], [-9.04, -1.74, 17.09], [-4.64, -0.8, 17.75], [-1.39, -0.8, 17.75], [-6.03, 1.61, 17.75], [-10.67, -0.8, 17.75], [-7.42, -0.8, 17.75], [-9.04, -3.61, 17.75], [-9.04, 1.74, 17.85], [-3.01, 1.74, 17.85], [-1.51, 0.87, 18.94], [-10.55, 0.87, 18.94], [-3.01, 3.48, 18.94], [-7.54, 0.87, 18.94], [-4.52, 0.87, 18.94], [-6.03, -1.74, 18.94], [-12.06, 0.0, 20.03], [-6.03, 0.0, 20.03], [-4.41, 2.54, 20.12], [-7.65, 2.54, 20.12], [-3.01, 0.13, 20.12], [-7.42, -2.68, 20.12], [-1.62, 2.54, 20.12], [-9.04, 0.13, 20.12], [-6.03, 3.48, 20.78], [-9.04, -1.74, 20.78], [-9.04, 1.74, 21.4], [-3.01, 1.74, 21.4], [-12.06, 0.0, 22.01], [-6.03, 0.0, 22.01], [-1.62, 0.94, 22.68], [-10.44, 0.94, 22.68], [-3.01, 3.35, 22.68], [-7.65, 0.94, 22.68], [-4.41, 0.94, 22.68], [-6.03, -1.87, 22.68], [-6.03, 3.48, 22.77], [-9.04, -1.74, 22.77], [-7.54, -2.61, 23.86], [-7.54, 2.61, 23.86], [-9.04, 0.0, 23.86], [-4.52, 2.61, 23.86], [-1.51, 2.61, 23.86], [-3.01, -0.0, 23.86], [-9.04, 1.74, 24.95], [-3.01, 1.74, 24.95], [-10.44, -0.94, 25.04], [-1.62, -0.94, 25.04], [-9.04, -3.35, 25.04], [-4.41, -0.94, 25.04], [-7.65, -0.94, 25.04], [-6.03, 1.87, 25.04], [-9.03, -5.21, 25.73], [-6.02, 0.0, 25.71], [-6.01, 3.49, 26.33], [-9.03, -1.73, 26.36], [-6.06, -3.47, 26.78], [-3.0, 1.74, 26.79], [-7.59, -2.53, 27.7], [-7.53, 2.61, 27.72], [-8.99, -0.04, 27.71], [-4.54, 2.72, 27.65], [-10.5, -2.56, 27.79], [-2.95, -0.09, 27.64], [-8.96, -5.15, 27.79], [-5.98, -0.0, 27.74], [-4.47, -0.84, 28.81], [-1.43, -0.81, 28.85], [-5.95, 1.75, 28.81], [-10.49, -0.79, 28.9], [-7.46, -0.84, 28.87], [-8.98, -3.44, 28.91], [-5.93, 3.48, 29.9], [-8.99, -1.67, 30.0], [-7.34, 0.85, 30.04], [-7.48, -4.31, 30.02], [-5.97, -1.65, 30.01], [-1.36, 0.87, 30.07], [-4.42, 0.92, 29.74], [-2.94, 3.7, 30.06], [-8.87, 1.77, 29.34], [-2.83, 1.9, 29.4], [-4.55, -0.07, 31.59], [-4.38, -0.77, 41.36], [-4.38, 4.39, 41.41], [-5.84, 1.87, 41.4], [-2.92, 1.87, 41.4], [-1.36, 0.97, 39.04], [-4.38, 0.99, 39.08], [-2.89, 3.57, 39.08], [-2.86, -1.65, 39.07], [-4.38, 2.71, 36.74], [-4.38, -2.51, 36.74], [-2.87, 0.1, 36.74], [-5.89, 0.1, 36.74], [-4.42, -0.7, 34.29], [-1.33, -0.74, 34.41], [-6.16, 1.8, 34.6], [-2.58, 1.76, 34.66], [-1.49, 1.06, 32.14], [-4.31, 1.84, 32.82], [-2.9, 3.82, 31.9], [-2.79, -1.6, 31.78], [-10.41, -0.77, 41.36], [-7.39, -0.83, 41.41], [-8.85, -3.35, 41.4], [-5.94, -3.35, 41.4], [-7.39, 0.97, 39.04], [-7.39, -4.23, 39.08], [-5.9, -1.65, 39.08], [-8.89, -1.65, 39.07], [-7.39, -2.51, 36.74], [-10.41, -2.51, 36.74], [-8.9, 0.1, 36.74], [-8.9, -5.12, 36.74], [-10.39, -0.76, 34.32], [-7.43, -0.82, 34.4], [-8.87, -3.37, 34.38], [-5.91, -3.4, 34.37], [-7.22, 0.89, 32.08], [-7.47, -4.19, 31.9], [-6.11, -1.84, 31.96], [-8.86, -1.7, 31.89]], "relaxed_positions_A": [[-9.07, 1.72, 6.59], [-3.06, 5.19, 7.65], [-6.01, 0.01, 7.63], [-1.6, 0.93, 8.05], [-10.42, 0.94, 7.87], [-3.01, 3.37, 8.05], [-7.68, 0.94, 7.84], [-4.45, 0.91, 8.06], [-6.04, -1.9, 7.84], [-6.03, 3.48, 8.07], [-9.05, -1.74, 8.06], [-7.54, -2.61, 9.07], [-7.54, 2.61, 9.07], [-9.05, -0.01, 9.07], [-4.51, 2.61, 9.09], [-1.52, 2.6, 9.08], [-3.01, 0.01, 9.08], [-9.05, 1.74, 10.2], [-3.01, 1.74, 10.22], [-10.41, -0.91, 10.27], [-4.63, 4.29, 10.29], [-9.01, -3.34, 10.27], [-4.43, -0.97, 10.27], [-7.66, -0.94, 10.24], [-6.07, 1.87, 10.27], [-3.02, 5.22, 10.94], [-6.02, 0.0, 10.95], [-6.03, 3.48, 11.54], [-9.04, -1.74, 11.55], [-9.04, 1.74, 12.17], [-3.01, 1.74, 12.17], [-7.65, -2.54, 12.83], [-4.41, -2.54, 12.83], [-9.04, -0.13, 12.83], [-4.64, 2.68, 12.83], [-10.44, -2.54, 12.83], [-3.01, -0.13, 12.83], [-12.06, 0.0, 12.92], [-6.03, 0.0, 12.92], [-4.52, -0.87, 14.01], [-4.52, 4.35, 14.01], [-6.03, 1.74, 14.01], [-10.55, -0.87, 14.01], [-7.54, -0.87, 14.01], [-9.04, -3.48, 14.01], [-6.03, 3.48, 15.1], [-9.04, -1.74, 15.1], [-7.42, 0.8, 15.2], [-10.67, 0.8, 15.2], [-6.03, -1.61, 15.2], [-1.39, 0.8, 15.2], [-4.64, 0.8, 15.2], [-3.01, 3.61, 15.2], [-9.04, 1.74, 15.86], [-3.01, 1.74, 15.86], [-12.06, 0.0, 16.48], [-6.03, 0.0, 16.48], [-6.03, 3.48, 17.09], [-9.04, -1.74, 17.09], [-4.64, -0.8, 17.75], [-1.39, -0.8, 17.75], [-6.03, 1.61, 17.75], [-10.67, -0.8, 17.75], [-7.42, -0.8, 17.75], [-9.04, -3.61, 17.75], [-9.04, 1.74, 17.85], [-3.01, 1.74, 17.85], [-1.51, 0.87, 18.94], [-10.55, 0.87, 18.94], [-3.01, 3.48, 18.94], [-7.54, 0.87, 18.94], [-4.52, 0.87, 18.94], [-6.03, -1.74, 18.94], [-12.06, 0.0, 20.03], [-6.03, 0.0, 20.03], [-4.41, 2.54, 20.12], [-7.65, 2.54, 20.12], [-3.01, 0.13, 20.12], [-7.42, -2.68, 20.12], [-1.62, 2.54, 20.12], [-9.04, 0.13, 20.12], [-6.03, 3.48, 20.78], [-9.04, -1.74, 20.78], [-9.04, 1.74, 21.4], [-3.01, 1.74, 21.4], [-12.06, 0.0, 22.01], [-6.03, 0.0, 22.01], [-1.62, 0.94, 22.68], [-10.44, 0.94, 22.68], [-3.01, 3.35, 22.68], [-7.65, 0.94, 22.68], [-4.41, 0.94, 22.68], [-6.03, -1.87, 22.68], [-6.03, 3.48, 22.77], [-9.04, -1.74, 22.77], [-7.54, -2.61, 23.86], [-7.54, 2.61, 23.86], [-9.04, 0.0, 23.86], [-4.52, 2.61, 23.86], [-1.51, 2.61, 23.86], [-3.01, 0.0, 23.86], [-9.04, 1.74, 24.95], [-3.01, 1.74, 24.95], [-10.44, -0.94, 25.04], [-1.62, -0.94, 25.04], [-9.04, -3.35, 25.04], [-4.41, -0.94, 25.04], [-7.65, -0.94, 25.04], [-6.03, 1.87, 25.04], [-9.04, -5.22, 25.77], [-6.03, 0.0, 25.72], [-6.02, 3.48, 26.34], [-9.04, -1.73, 26.38], [-6.08, -3.47, 26.8], [-3.01, 1.73, 26.82], [-7.61, -2.52, 27.69], [-7.56, 2.58, 27.74], [-8.99, -0.03, 27.71], [-4.55, 2.74, 27.62], [-10.55, -2.59, 27.83], [-2.94, -0.11, 27.6], [-8.95, -5.14, 27.79], [-5.96, -0.01, 27.71], [-4.45, -0.85, 28.8], [-1.42, -0.8, 28.87], [-5.93, 1.74, 28.79], [-10.48, -0.78, 28.94], [-7.44, -0.84, 28.89], [-8.96, -3.44, 28.95], [-5.93, 3.47, 29.89], [-8.96, -1.66, 30.03], [-7.27, 0.83, 30.05], [-7.45, -4.29, 30.04], [-5.95, -1.63, 30.01], [-1.32, 0.85, 30.11], [-4.38, 0.93, 29.69], [-2.94, 3.73, 30.12], [-8.82, 1.76, 29.38], [-2.78, 1.93, 29.46], [-4.5, 0.05, 31.57], [-4.37, -0.74, 41.41], [-4.37, 4.41, 41.46], [-5.83, 1.9, 41.46], [-2.91, 1.89, 41.46], [-1.35, 1.0, 39.09], [-4.37, 1.01, 39.13], [-2.87, 3.6, 39.13], [-2.85, -1.62, 39.13], [-4.37, 2.73, 36.79], [-4.37, -2.48, 36.8], [-2.86, 0.13, 36.79], [-5.88, 0.12, 36.79], [-4.39, -0.68, 34.33], [-1.32, -0.74, 34.45], [-6.18, 1.8, 34.65], [-2.55, 1.79, 34.7], [-1.48, 1.03, 32.16], [-4.32, 1.88, 32.89], [-2.83, 3.81, 31.95], [-2.87, -1.62, 31.79], [-10.4, -0.74, 41.41], [-7.38, -0.81, 41.46], [-8.84, -3.32, 41.46], [-5.92, -3.33, 41.46], [-7.38, 1.0, 39.09], [-7.38, -4.21, 39.13], [-5.89, -1.62, 39.13], [-8.88, -1.62, 39.13], [-7.38, -2.49, 36.79], [-10.4, -2.48, 36.8], [-8.89, 0.13, 36.79], [-8.89, -5.1, 36.79], [-10.37, -0.73, 34.31], [-7.41, -0.82, 34.42], [-8.85, -3.34, 34.43], [-5.9, -3.37, 34.39], [-7.23, 0.89, 32.09], [-7.39, -4.16, 31.94], [-5.99, -1.8, 31.97], [-8.85, -1.69, 31.93]], "largest_force_eV_per_A": 0.06}, "notes_on_the_results": {"warnings": ["The slab of MgRh₂O₄ carries a field, by which its levels are put 1.05 eV lower at the interface than in its middle. The values are less sure for that.", "Alone, the slab of MgRh₂O₄ has states deep in its gap, as a face that isn't fully reconstructed does. Its bare levels, the dipole and the work may therefore be far from a real surface's, and so may the line-up where the crystals hardly bond.", "The joined cell has rearranged, moving an atom of Rh in MgRh₂O₄ by 1.6 Å, and another search could end elsewhere.", "The crystals have begun to react or mix, and the values include that. These atoms have lost at least half of their shortest bonds to their own crystal, and are bonded to the other: 1 Rh of MgRh₂O₄ (from O to Al)."]}, "run_times": ["structure search with the learned potential PET-MAD and D3 (180 atoms): 481 s on 16 vCPUs (AMD EPYC).", "r²SCAN+rVV10 potentials and edges of a bulk crystal in our DFT code (14 atoms): 6 s on 16 vCPUs (AMD EPYC).", "HSE06 band edges of a bulk crystal in our DFT code (14 atoms): 12 s on 16 vCPUs (AMD EPYC).", "r²SCAN+rVV10 relaxation of a slab in our DFT code, 3 runs (40 to 180 atoms): 51 to 1,022 s each on 16 vCPUs (AMD EPYC, Intel Xeon).", "r²SCAN+rVV10 single point of a slab in our DFT code (180 atoms): 297 s on 60 vCPUs (Intel Xeon).", "r²SCAN+rVV10 single point of a slab in our DFT code, 2 runs (40 to 140 atoms): 57 to 387 s each on 16 vCPUs (AMD EPYC, Intel Xeon)."]}